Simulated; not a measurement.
{"series": "Local modes of Al_Y–Ge_Y in bixbyite Y₂O₃, by charge", "what_changes": "the charge", "about": "These values are gathered from the members' own records, and the series may have further members that aren't given here. A pair of members is compared in the methods that have both. The methods disagree on it if two put it in opposite orders, each by more than any stated margin, and it's otherwise too close to tell if one is within that margin. Signs are counted likewise. A percentage is null where the mean size is within the margin. Agreement between methods doesn't show that they're right.", "quantities": [{"quantity": "the harmonic wavenumber of the highest local vibrational mode of the defect's light atoms and their neighbours, in cm⁻¹", "methods_and_checks": ["Plane-wave PAW DFT in VASP, by finite displacements, in cells of 64 to 224 sites. Each method relaxes the defect itself, on one fixed lattice. A mode counts as local only outside the host's phonon bands, so a defect with none may still vibrate faster than one whose mode lies in a gap between them. Another method's value is for the mode that is highest in r²SCAN, though it may not be that method's own highest. It's r²SCAN's value times their ratio, which may be from a smaller cell or fewer k-points. A small v is a vacancy. For modes of heavier atoms, r²SCAN passed a check against 45 measured lines in semiconductors, with none in an oxide. It found no mode for one. Its harmonic values of the rest were 2.0% off on average and 9% at worst, and its changes between defects in one host were 8% off, with the right sign in 269 of the 270 that were over 3%. HSE06 was about 2% off, and PBEsol and RPBE 3 to 4% too low."], "members": [{"member": "-1", "note": "In r²SCAN it lies 10% above the host's phonon bands. The light atom with the largest share is Al (21%), which is nearest to O at 1.80 Å and O at 1.82 Å.", "r²SCAN": 678.0, "HSE06": 675.0, "PBEsol": 644.0, "RPBE": 655.0}, {"member": "+1", "note": "In r²SCAN it lies 3% above the host's phonon bands, but so near them that the longest longitudinal optical waves, which the cell lacks, may reach it. It's mostly a motion of the atoms about the light ones. The defect has another mode, which lies higher and above the bands, but has no value here.", "r²SCAN": 637.0, "HSE06": 638.0, "PBEsol": 606.0, "RPBE": 614.0}], "agreement": {"margin": 10.0, "all methods": {"on_each_member's_sign": {"agree": 2, "disagree": 0}, "on_each_pair's_order": {"agree": 1, "disagree": 0}}, "HSE06 against r²SCAN": {"on_each_member's_sign": {"agree": 2, "disagree": 0}, "on_each_pair's_order": {"agree": 1, "disagree": 0}, "mean_difference": -1.0, "mean_absolute_difference_as_percent_of_the_mean_size": 0.3, "mean_absolute_difference_in_changes_between_members_as_percent_of_their_mean_size": 9.8}, "PBEsol against r²SCAN": {"on_each_member's_sign": {"agree": 2, "disagree": 0}, "on_each_pair's_order": {"agree": 1, "disagree": 0}, "mean_difference": -32.5, "mean_absolute_difference_as_percent_of_the_mean_size": 4.9, "mean_absolute_difference_in_changes_between_members_as_percent_of_their_mean_size": 7.3}, "RPBE against r²SCAN": {"on_each_member's_sign": {"agree": 2, "disagree": 0}, "on_each_pair's_order": {"agree": 1, "disagree": 0}, "mean_difference": -23.0, "mean_absolute_difference_as_percent_of_the_mean_size": 3.5, "mean_absolute_difference_in_changes_between_members_as_percent_of_their_mean_size": 0.0}}}]}